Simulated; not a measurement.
{"series": "Thermal ALD from Ru(C6H6)(chd) and Al(C2H5)3", "what_changes": "the film or its face", "about": "These values are gathered from the members' own records, and the series may have further members that aren't given here. A pair of members is compared in the methods that have both. The methods disagree on it if two put it in opposite orders, each by more than any stated margin, and it's otherwise too close to tell if one is within that margin. Signs are counted likewise. A percentage is null where the mean size is within the margin. Agreement between methods doesn't show that they're right.", "quantities": [{"quantity": "the lowest temperature at which one dose of the precursor by itself leaves a C atom a nm² in broken ligands, in K", "methods_and_checks": ["Our own mean-field simulations of thermal ALD on one face of the film, every 25 °C from 50 to 650 °C, with rate constants from plane-wave DFT: rev-vdW-DF2's structures and vibrations, and each functional's single points. Doses are 10 Pa of the precursor for 2 s and 100 Pa of each co-reactant for 10 s. optB88-vdW is close kin to rev-vdW-DF2, and RPBE has no dispersion, which can give a molecule a false barrier to landing. The model has only the film's own surface and buries free carbon only where a quantity says so, so it can miss the decomposition that ends a real window. It assumes that by-products never return, so that an uphill cycle can run, that a dose of Si or B limits itself, and that just one layer of a compound film can react in a cycle, and mixes freely. It also assumes that H and a co-reactant's own species don't crowd the precursor's, though in DFT's layers they do. Many windows rest on that, so a note gives rev-vdW-DF2's value with shared crowding where it differs. Each cycle has its own list of steps, whose choice can change a carbon-bearing precursor's growth hundreds of times, and decide whether there is any. A full layer can jam, since a step's products need their whole size in it, which can give a false lack of growth. Growth can be very sensitive to those sizes: making one residue 7% smaller cut one cycle's a hundredfold, and giving fragments that differ only in H their own sizes, in place of one, moved some onsets by over 200 K, in several functionals alike. Growth counts as the film's where it's near its composition, the precursor doesn't go on depositing with its residues, and no one foreign solid stays favoured, with over one atom a nm² of its foreign elements on the face, through all the doses (in unlimited growth, the precursor's) of the last cycle, or of most of the last ones where they swing. One usually is after some dose, so a real film may be impure. Growth doesn't count as self-limited where a longer dose of the precursor, or of a co-reactant with Al or Zn, was found to raise the deposit steeply, to several layers. All four functionals put every checked deposition from a halide, a carbonyl or RuO4 too far uphill, by about half of its enthalpy's mean size, so a lack of growth, or etching, may be false even where they agree. This model missed our pass mark against published processes (70% of each outcome right, and temperatures within 50 K, better than guessing their median and 75% in order). So did an earlier version, whose cases guided its changes. It ran at its own doses, on flat faces, and is fitted to no case, but wasn't built blind to any. Growth counted, self-limited or not, at any temperature that the paper tried, unless one foreign solid stayed favoured. The figures are rev-vdW-DF2's. Its new cases are too few for a pass. Of 6 processes that grew the metal, it grew it in 3, but all of those are just old cases with one more dose. In 6 that grew an oxide or a nitride, it grew no metal, but nothing else either. For 7 precursors, its temperatures of decomposition were a mean 219 K from the published ones (42% of the absolute temperature; +162 K with its sign), or 120 K (23%; +40 K) if their carbon can become graphite, against 85 K for guessing their median. Many of the published ones are only upper bounds, and one is disputed. On the old cases, which are no test of the changes, it grew the metal in 19 of the 24 that did (RPBE in 4, and rev-vdW-DF2 in 2 if every adsorbate crowds every other), and wrongly in 3 of the 11 that didn't. It was off by 78 K (16%; +58 K) in 18 lowest reported temperatures of growth, against 47 K for guessing, and by 267 K (50%; +255 K) in 8 of decomposition, or 126 K (24%; +37 K) with graphite, against 86 K. Temperatures outside 50 to 650 °C count as those ends, and without graphite 9 of the 15 precursors didn't decompose below 650 °C. Most of the processes that grew the metal burn the ligands of Ru, Rh or Ir, and none confirms the model's growth from a chloride, or of a silicide or an aluminide. The model also missed our pass mark on published processes for Co, Cu, Ni, Pt, W and four nitrides, with no silicide or aluminide among them. They were listed beforehand, but the model was then changed after runs on closely related cycles, and a few weren't calculated. In rev-vdW-DF2 it grew the metal in 13 of 15 that did (7 if every adsorbate crowds every other, and 4 in RPBE), though two of those were only a Cu precursor's own decomposition. The count stayed at 13 until more of nitrogen's steps were added, which made it 14, but that came after these results had been seen, so the gain is no test. It grew the metal in just 2 of 12 more that had been set aside as poorer tests. It grew a conducting nitride in 2 of 10 that did, and only from 450 °C. Of 28 that gave an oxide, another nitride or nothing, it wrongly grew the conductor in 11 (4 with that crowding), and nothing in 14. With O₂ or O₃ as the only co-reactant, all 12 processes of Co, Cu, Ni and W really gave oxides, but it gave the metal in 7. It was off by a mean 122 K (23% of the absolute temperature; +89 K with its sign) in 11 lowest reported temperatures of growth, most of all on the nitrides, against 79 K for guessing their median. In 11 temperatures of decomposition, many only bounds and none on Cu or Ni, it was off by 264 K (51%; +264 K), or 135 K (26%; +84 K) with graphite, against 66 K. Those figures count as 650 °C the 2 that didn't grow below that, and the 7 that didn't decompose (1 with graphite)."], "members": [{"member": "RuAl(100)", "note": "None up to 923 K in RPBE. Perhaps lower in rev-vdW-DF2 and optB88-vdW. Any metal from the precursor by itself grows at this compound face's rates, though it would soon cover the face, so such growth may be false. The precursor's carbon has no sink in the model's main runs, so any that stays shuts the face, and limits the growth by assumption. A lack of deposition by the precursor alone, or a window's upper end, is therefore no sign that it's stable. In the other limit, if its carbon can also become graphite with no barrier, which may be too easy, the precursor alone first goes on depositing at 475 °C in rev-vdW-DF2. Only bare C atoms and chains become graphite, so any other fragments can jam the face, and delay that by over 100 K.", "rev-vdW-DF2": 323.0, "r²SCAN+rVV10": 848.0, "optB88-vdW": 323.0}, {"member": "RuAl(110)", "note": "None up to 923 K in RPBE. Perhaps lower in rev-vdW-DF2, r²SCAN+rVV10 and optB88-vdW. The precursor's carbon has no sink in the model's main runs, so any that stays shuts the face, and limits the growth by assumption. A lack of deposition by the precursor alone, or a window's upper end, is therefore no sign that it's stable. In the other limit, if its carbon can also become graphite with no barrier, which may be too easy, the precursor alone first goes on depositing at 250 °C in rev-vdW-DF2. Only bare C atoms and chains become graphite, so any other fragments can jam the face, and delay that by over 100 K.", "rev-vdW-DF2": 323.0, "r²SCAN+rVV10": 323.0, "optB88-vdW": 323.0}], "agreement": {"margin": 25.0, "all methods": {"on_each_member's_sign": {"agree": 2, "disagree": 0}, "on_each_pair's_order": {"agree": 0, "disagree": 0, "too_close_to_tell": 1}}, "r²SCAN+rVV10 against rev-vdW-DF2": {"on_each_member's_sign": {"agree": 2, "disagree": 0}, "on_each_pair's_order": {"agree": 0, "disagree": 0, "too_close_to_tell": 1}, "mean_difference": 262.0, "mean_absolute_difference_as_percent_of_the_mean_size": 81.3, "mean_absolute_difference_in_changes_between_members_as_percent_of_their_mean_size": null}, "optB88-vdW against rev-vdW-DF2": {"on_each_member's_sign": {"agree": 2, "disagree": 0}, "on_each_pair's_order": {"agree": 0, "disagree": 0, "too_close_to_tell": 1}, "mean_difference": 0.0, "mean_absolute_difference_as_percent_of_the_mean_size": 0.0, "mean_absolute_difference_in_changes_between_members_as_percent_of_their_mean_size": null}}}, {"quantity": "the lowest temperature at which the precursor by itself goes on depositing if its carbon can also become graphite with no barrier, in K", "methods_and_checks": ["Our own mean-field simulations of thermal ALD on one face of the film, every 25 °C from 50 to 650 °C, with rate constants from plane-wave DFT: rev-vdW-DF2's structures and vibrations, and each functional's single points. Doses are 10 Pa of the precursor for 2 s and 100 Pa of each co-reactant for 10 s. optB88-vdW is close kin to rev-vdW-DF2, and RPBE has no dispersion, which can give a molecule a false barrier to landing. The model has only the film's own surface and buries free carbon only where a quantity says so, so it can miss the decomposition that ends a real window. It assumes that by-products never return, so that an uphill cycle can run, that a dose of Si or B limits itself, and that just one layer of a compound film can react in a cycle, and mixes freely. It also assumes that H and a co-reactant's own species don't crowd the precursor's, though in DFT's layers they do. Many windows rest on that, so a note gives rev-vdW-DF2's value with shared crowding where it differs. Each cycle has its own list of steps, whose choice can change a carbon-bearing precursor's growth hundreds of times, and decide whether there is any. A full layer can jam, since a step's products need their whole size in it, which can give a false lack of growth. Growth can be very sensitive to those sizes: making one residue 7% smaller cut one cycle's a hundredfold, and giving fragments that differ only in H their own sizes, in place of one, moved some onsets by over 200 K, in several functionals alike. Growth counts as the film's where it's near its composition, the precursor doesn't go on depositing with its residues, and no one foreign solid stays favoured, with over one atom a nm² of its foreign elements on the face, through all the doses (in unlimited growth, the precursor's) of the last cycle, or of most of the last ones where they swing. One usually is after some dose, so a real film may be impure. Growth doesn't count as self-limited where a longer dose of the precursor, or of a co-reactant with Al or Zn, was found to raise the deposit steeply, to several layers. All four functionals put every checked deposition from a halide, a carbonyl or RuO4 too far uphill, by about half of its enthalpy's mean size, so a lack of growth, or etching, may be false even where they agree. This model missed our pass mark against published processes (70% of each outcome right, and temperatures within 50 K, better than guessing their median and 75% in order). So did an earlier version, whose cases guided its changes. It ran at its own doses, on flat faces, and is fitted to no case, but wasn't built blind to any. Growth counted, self-limited or not, at any temperature that the paper tried, unless one foreign solid stayed favoured. The figures are rev-vdW-DF2's. Its new cases are too few for a pass. Of 6 processes that grew the metal, it grew it in 3, but all of those are just old cases with one more dose. In 6 that grew an oxide or a nitride, it grew no metal, but nothing else either. For 7 precursors, its temperatures of decomposition were a mean 219 K from the published ones (42% of the absolute temperature; +162 K with its sign), or 120 K (23%; +40 K) if their carbon can become graphite, against 85 K for guessing their median. Many of the published ones are only upper bounds, and one is disputed. On the old cases, which are no test of the changes, it grew the metal in 19 of the 24 that did (RPBE in 4, and rev-vdW-DF2 in 2 if every adsorbate crowds every other), and wrongly in 3 of the 11 that didn't. It was off by 78 K (16%; +58 K) in 18 lowest reported temperatures of growth, against 47 K for guessing, and by 267 K (50%; +255 K) in 8 of decomposition, or 126 K (24%; +37 K) with graphite, against 86 K. Temperatures outside 50 to 650 °C count as those ends, and without graphite 9 of the 15 precursors didn't decompose below 650 °C. Most of the processes that grew the metal burn the ligands of Ru, Rh or Ir, and none confirms the model's growth from a chloride, or of a silicide or an aluminide. The model also missed our pass mark on published processes for Co, Cu, Ni, Pt, W and four nitrides, with no silicide or aluminide among them. They were listed beforehand, but the model was then changed after runs on closely related cycles, and a few weren't calculated. In rev-vdW-DF2 it grew the metal in 13 of 15 that did (7 if every adsorbate crowds every other, and 4 in RPBE), though two of those were only a Cu precursor's own decomposition. The count stayed at 13 until more of nitrogen's steps were added, which made it 14, but that came after these results had been seen, so the gain is no test. It grew the metal in just 2 of 12 more that had been set aside as poorer tests. It grew a conducting nitride in 2 of 10 that did, and only from 450 °C. Of 28 that gave an oxide, another nitride or nothing, it wrongly grew the conductor in 11 (4 with that crowding), and nothing in 14. With O₂ or O₃ as the only co-reactant, all 12 processes of Co, Cu, Ni and W really gave oxides, but it gave the metal in 7. It was off by a mean 122 K (23% of the absolute temperature; +89 K with its sign) in 11 lowest reported temperatures of growth, most of all on the nitrides, against 79 K for guessing their median. In 11 temperatures of decomposition, many only bounds and none on Cu or Ni, it was off by 264 K (51%; +264 K), or 135 K (26%; +84 K) with graphite, against 66 K. Those figures count as 650 °C the 2 that didn't grow below that, and the 7 that didn't decompose (1 with graphite)."], "members": [{"member": "RuAl(100)", "note": "No temperature can be given in r²SCAN+rVV10 and RPBE. Any metal from the precursor by itself grows at this compound face's rates, though it would soon cover the face, so such growth may be false. The precursor's carbon has no sink in the model's main runs, so any that stays shuts the face, and limits the growth by assumption. A lack of deposition by the precursor alone, or a window's upper end, is therefore no sign that it's stable. In the other limit, if its carbon can also become graphite with no barrier, which may be too easy, the precursor alone first goes on depositing at 475 °C in rev-vdW-DF2. Only bare C atoms and chains become graphite, so any other fragments can jam the face, and delay that by over 100 K.", "rev-vdW-DF2": 748.0, "optB88-vdW": 723.0}, {"member": "RuAl(110)", "note": "No temperature can be given in RPBE. With shared crowding, 598 K. The precursor's carbon has no sink in the model's main runs, so any that stays shuts the face, and limits the growth by assumption. A lack of deposition by the precursor alone, or a window's upper end, is therefore no sign that it's stable. In the other limit, if its carbon can also become graphite with no barrier, which may be too easy, the precursor alone first goes on depositing at 250 °C in rev-vdW-DF2. Only bare C atoms and chains become graphite, so any other fragments can jam the face, and delay that by over 100 K.", "rev-vdW-DF2": 523.0, "r²SCAN+rVV10": 473.0, "optB88-vdW": 573.0}], "agreement": {"margin": 25.0, "all methods": {"on_each_member's_sign": {"agree": 2, "disagree": 0}, "on_each_pair's_order": {"agree": 1, "disagree": 0}}, "optB88-vdW against rev-vdW-DF2": {"on_each_member's_sign": {"agree": 2, "disagree": 0}, "on_each_pair's_order": {"agree": 1, "disagree": 0}, "mean_difference": 12.5, "mean_absolute_difference_as_percent_of_the_mean_size": 5.9, "mean_absolute_difference_in_changes_between_members_as_percent_of_their_mean_size": 33.3}}}, {"quantity": "the width of the film's window of self-limited growth up to 400 °C, in K (25 for each temperature in it)", "methods_and_checks": ["Our own mean-field simulations of thermal ALD on one face of the film, every 25 °C from 50 to 650 °C, with rate constants from plane-wave DFT: rev-vdW-DF2's structures and vibrations, and each functional's single points. Doses are 10 Pa of the precursor for 2 s and 100 Pa of each co-reactant for 10 s. optB88-vdW is close kin to rev-vdW-DF2, and RPBE has no dispersion, which can give a molecule a false barrier to landing. The model has only the film's own surface and buries free carbon only where a quantity says so, so it can miss the decomposition that ends a real window. It assumes that by-products never return, so that an uphill cycle can run, that a dose of Si or B limits itself, and that just one layer of a compound film can react in a cycle, and mixes freely. It also assumes that H and a co-reactant's own species don't crowd the precursor's, though in DFT's layers they do. Many windows rest on that, so a note gives rev-vdW-DF2's value with shared crowding where it differs. Each cycle has its own list of steps, whose choice can change a carbon-bearing precursor's growth hundreds of times, and decide whether there is any. A full layer can jam, since a step's products need their whole size in it, which can give a false lack of growth. Growth can be very sensitive to those sizes: making one residue 7% smaller cut one cycle's a hundredfold, and giving fragments that differ only in H their own sizes, in place of one, moved some onsets by over 200 K, in several functionals alike. Growth counts as the film's where it's near its composition, the precursor doesn't go on depositing with its residues, and no one foreign solid stays favoured, with over one atom a nm² of its foreign elements on the face, through all the doses (in unlimited growth, the precursor's) of the last cycle, or of most of the last ones where they swing. One usually is after some dose, so a real film may be impure. Growth doesn't count as self-limited where a longer dose of the precursor, or of a co-reactant with Al or Zn, was found to raise the deposit steeply, to several layers. All four functionals put every checked deposition from a halide, a carbonyl or RuO4 too far uphill, by about half of its enthalpy's mean size, so a lack of growth, or etching, may be false even where they agree. This model missed our pass mark against published processes (70% of each outcome right, and temperatures within 50 K, better than guessing their median and 75% in order). So did an earlier version, whose cases guided its changes. It ran at its own doses, on flat faces, and is fitted to no case, but wasn't built blind to any. Growth counted, self-limited or not, at any temperature that the paper tried, unless one foreign solid stayed favoured. The figures are rev-vdW-DF2's. Its new cases are too few for a pass. Of 6 processes that grew the metal, it grew it in 3, but all of those are just old cases with one more dose. In 6 that grew an oxide or a nitride, it grew no metal, but nothing else either. For 7 precursors, its temperatures of decomposition were a mean 219 K from the published ones (42% of the absolute temperature; +162 K with its sign), or 120 K (23%; +40 K) if their carbon can become graphite, against 85 K for guessing their median. Many of the published ones are only upper bounds, and one is disputed. On the old cases, which are no test of the changes, it grew the metal in 19 of the 24 that did (RPBE in 4, and rev-vdW-DF2 in 2 if every adsorbate crowds every other), and wrongly in 3 of the 11 that didn't. It was off by 78 K (16%; +58 K) in 18 lowest reported temperatures of growth, against 47 K for guessing, and by 267 K (50%; +255 K) in 8 of decomposition, or 126 K (24%; +37 K) with graphite, against 86 K. Temperatures outside 50 to 650 °C count as those ends, and without graphite 9 of the 15 precursors didn't decompose below 650 °C. Most of the processes that grew the metal burn the ligands of Ru, Rh or Ir, and none confirms the model's growth from a chloride, or of a silicide or an aluminide. The model also missed our pass mark on published processes for Co, Cu, Ni, Pt, W and four nitrides, with no silicide or aluminide among them. They were listed beforehand, but the model was then changed after runs on closely related cycles, and a few weren't calculated. In rev-vdW-DF2 it grew the metal in 13 of 15 that did (7 if every adsorbate crowds every other, and 4 in RPBE), though two of those were only a Cu precursor's own decomposition. The count stayed at 13 until more of nitrogen's steps were added, which made it 14, but that came after these results had been seen, so the gain is no test. It grew the metal in just 2 of 12 more that had been set aside as poorer tests. It grew a conducting nitride in 2 of 10 that did, and only from 450 °C. Of 28 that gave an oxide, another nitride or nothing, it wrongly grew the conductor in 11 (4 with that crowding), and nothing in 14. With O₂ or O₃ as the only co-reactant, all 12 processes of Co, Cu, Ni and W really gave oxides, but it gave the metal in 7. It was off by a mean 122 K (23% of the absolute temperature; +89 K with its sign) in 11 lowest reported temperatures of growth, most of all on the nitrides, against 79 K for guessing their median. In 11 temperatures of decomposition, many only bounds and none on Cu or Ni, it was off by 264 K (51%; +264 K), or 135 K (26%; +84 K) with graphite, against 66 K. Those figures count as 650 °C the 2 that didn't grow below that, and the 7 that didn't decompose (1 with graphite)."], "members": [{"member": "RuAl(100)", "note": "Any metal from the precursor by itself grows at this compound face's rates, though it would soon cover the face, so such growth may be false. The precursor's carbon has no sink in the model's main runs, so any that stays shuts the face, and limits the growth by assumption. A lack of deposition by the precursor alone, or a window's upper end, is therefore no sign that it's stable. In the other limit, if its carbon can also become graphite with no barrier, which may be too easy, the precursor alone first goes on depositing at 475 °C in rev-vdW-DF2. Only bare C atoms and chains become graphite, so any other fragments can jam the face, and delay that by over 100 K.", "rev-vdW-DF2": 0.0, "r²SCAN+rVV10": 0.0, "optB88-vdW": 0.0, "RPBE": 0.0}, {"member": "RuAl(110)", "note": "The precursor's carbon has no sink in the model's main runs, so any that stays shuts the face, and limits the growth by assumption. A lack of deposition by the precursor alone, or a window's upper end, is therefore no sign that it's stable. In the other limit, if its carbon can also become graphite with no barrier, which may be too easy, the precursor alone first goes on depositing at 250 °C in rev-vdW-DF2. Only bare C atoms and chains become graphite, so any other fragments can jam the face, and delay that by over 100 K.", "rev-vdW-DF2": 0.0, "r²SCAN+rVV10": 0.0, "optB88-vdW": 0.0, "RPBE": 0.0}], "agreement": {"margin": 25.0, "all methods but RPBE": {"on_each_member's_sign": {"agree": 0, "disagree": 0, "too_close_to_tell": 2}, "on_each_pair's_order": {"agree": 0, "disagree": 0, "too_close_to_tell": 1}}, "all methods": {"on_each_member's_sign": {"agree": 0, "disagree": 0, "too_close_to_tell": 2}, "on_each_pair's_order": {"agree": 0, "disagree": 0, "too_close_to_tell": 1}}, "r²SCAN+rVV10 against rev-vdW-DF2": {"on_each_member's_sign": {"agree": 0, "disagree": 0, "too_close_to_tell": 2}, "on_each_pair's_order": {"agree": 0, "disagree": 0, "too_close_to_tell": 1}, "mean_difference": 0.0, "mean_absolute_difference_as_percent_of_the_mean_size": null, "mean_absolute_difference_in_changes_between_members_as_percent_of_their_mean_size": null}, "optB88-vdW against rev-vdW-DF2": {"on_each_member's_sign": {"agree": 0, "disagree": 0, "too_close_to_tell": 2}, "on_each_pair's_order": {"agree": 0, "disagree": 0, "too_close_to_tell": 1}, "mean_difference": 0.0, "mean_absolute_difference_as_percent_of_the_mean_size": null, "mean_absolute_difference_in_changes_between_members_as_percent_of_their_mean_size": null}, "RPBE against rev-vdW-DF2": {"on_each_member's_sign": {"agree": 0, "disagree": 0, "too_close_to_tell": 2}, "on_each_pair's_order": {"agree": 0, "disagree": 0, "too_close_to_tell": 1}, "mean_difference": 0.0, "mean_absolute_difference_as_percent_of_the_mean_size": null, "mean_absolute_difference_in_changes_between_members_as_percent_of_their_mean_size": null}}}]}